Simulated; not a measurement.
{"formula": "Sc3Au2Ga3", "space_group": "Cmcm", "property": "Bader charges", "method": {"name": "r²SCAN, with Bader's analysis of the density", "program": "our DFT code", "known_error": "In our tests on over 100 crystals, our DFT code's and VASP's mean charges of an element differed by 0.01 e in the median, and by about 0.3 e at most, in perchlorates, where our DFT code's match a calculation with all the electrons."}, "notes": ["Sites are numbered by element in the order of the structure's list, and are given only where an element's atoms differ by 0.05 e or more.", "A Bader charge is not an oxidation state: in a salt it's usually smaller, and in an alloy it also counts how the atoms share the space.", "Our own script averages the atoms' charges, and gives any maximum of the density on a bond between two like atoms of a non-metal or metalloid to those atoms.", "Electrons between the atoms, as in an electride, count as an atom's unless the density has a maximum there.", "The values leave out spin–orbit coupling."], "values": {"mean_charges_e": {"Sc": 1.59, "Au": -1.64, "Ga": -0.49}, "charges_of_unlike_sites_e": {"Ga1": -1.07, "Ga2": -0.2}, "mean_basin_volumes_Å3": {"Sc": 12.0, "Au": 26.9, "Ga": 20.2}}, "structure": {"cell": {"a": 4.249, "b": 10.166, "c": 13.924}, "sites": [["Sc", "4c", 0, 0.1529, 0.25], ["Sc", "8f", 0, 0.4171, 0.1116], ["Au", "8f", 0, 0.2939, 0.6071], ["Ga", "4c", 0, 0.8702, 0.25], ["Ga", "8f", 0, 0.1119, 0.0368]], "relaxed_in": "r²SCAN", "starting_structure": "a guess, made by putting other elements into a known structure and scaling its cell"}, "ground_state": {"method": "r²SCAN", "program": "our DFT code", "energy_above_hull_meV_per_atom": 15, "magnetic_order": "none"}, "run_times": {"this_property": ["Our DFT code, r²SCAN single point with Bader charges (16 atoms, 324 k-points): 66 s on 16 vCPUs (Intel Xeon)."]}}